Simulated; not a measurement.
{"formula": "FrSnBr3", "space_group": "Pm-3m", "property": "orbital make-up of the electronic states", "method": {"name": "r²SCAN+rVV10, with Löwdin's projections of the states", "program": "our DFT code", "known_error": "In our tests on 61 crystals, our DFT code and VASP agreed within 0.05 eV on a centre and 1 point on a share nine times in ten, but another choice of orbitals often changes a share by 10 to 60% of itself, and typically moves a centre by 0.1 eV, or by 0.3 for an early metal's d and 0.7 for a metal's p."}, "notes": ["Our DFT code projects the states on free atoms' orbitals, made orthogonal by Löwdin's method, and our own script averages over energy, so counts and shares are approximate.", "A shell's centre is the mean energy of the middle 80% of its filled states, over all its element's atoms, and its marks are the means around their 10% and 90% points. Its count includes its share of the bonds, so a formally empty shell has one too.", "Energies are from the valence-band top, and states are counted down to −17 eV. A shell may have gaps between its marks, so its centre is a mean and needn't be a level. Weight in a distant band can pull a mark far out, and the centre too.", "The shares of the highest filled and the lowest empty state are means over any states that are degenerate with them. Those within 0.3 eV can differ, since a flatter band nearby can outweigh that state.", "The rest of the states lies in shells that aren't named, such as most elements' outer s, or in no orbital, as between the atoms. Most metals' empty p shells aren't projected on, so their neighbours' counts and shares take in part of that weight.", "These states are calculated without spin–orbit coupling, which would split Br 4p and Sn 5p, and could mix or swap the make-up of the band edges.", "The remaining notes are on the crystal's structure and ground state.", "Nearly all the compounds of Fr from which the hull is built are copies of like elements' compounds, so a missing competing phase is likelier than usual.", "The ground state's two gaps alone don't show whether spin–orbit coupling has inverted the bands.", "With spin–orbit coupling a gap in r²SCAN+rVV10 is usually too narrow, unless the bands are inverted, so it needn't be nearer the real one than the gap without."], "caution": "Some of these results are doubtful; see the notes after them.", "values": {"filled_shells": {"Sn 5s": {"electrons_per_atom": 1.9, "centre_eV": -6.66, "lower_mark_eV": -10.0, "upper_mark_eV": -1.8}, "Sn 5p": {"electrons_per_atom": 1.6, "centre_eV": null, "lower_mark_eV": null, "upper_mark_eV": -2.7}, "Br 4p": {"electrons_per_atom": 5.5, "centre_eV": -3.98, "lower_mark_eV": -5.9, "upper_mark_eV": -3.1}}, "shares_within_0.3_eV_of_the_valence_band_top_percent": {"Br 4p": 51, "Sn 5s": 39, "Sn 5p": 9, "the rest": 2}, "shares_within_0.3_eV_of_the_conduction_band_bottom_percent": {"Sn 5p": 84, "Br 4p": 3, "the rest": 13}, "shares_of_the_highest_filled_state_percent": {"Br 4p": 57, "Sn 5s": 43}, "shares_of_the_lowest_empty_state_percent": {"Sn 5p": 87, "the rest": 13}}, "structure": {"cell": {"a": 5.784}, "sites": [["Fr", "1a", 0, 0, 0], ["Sn", "1b", 0.5, 0.5, 0.5], ["Br", "3c", 0, 0.5, 0.5]], "relaxed_in": "r²SCAN+rVV10", "starting_structure": "a guess, made by putting other elements into another crystal's structure, with its cell estimated from like compounds, by learned potentials and a fit to DFT's volumes"}, "ground_state": {"method": "r²SCAN+rVV10", "program": "our DFT code", "energy_above_hull_meV_per_atom": 0, "magnetic_order": "none"}, "notes_on_the_results": {"notes": ["Part of Sn 5p lies far down, among the s bands, which pull its lower mark down to −16.3 eV, and can pull its centre too, which comes out at −6.45 eV, so neither is given as a value.", "At the valence-band top the band is so light that few k-points lie near it, so the shares within 0.3 eV of it may be off by 10 points.", "The remaining notes are on the crystal's structure and ground state.", "In r²SCAN+rVV10, a gap as narrow as this crystal's is often half the real one, or less."]}, "run_times": {"this_property": ["Our DFT code, r²SCAN+rVV10 single point with density of states (5 atoms, 5×5×5 k-mesh, 10×10×10 k-mesh for the density of states): 25 s on 4 vCPUs (Intel Xeon)."]}}